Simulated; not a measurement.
{"title": "Diffusion of Zn through TaC, as an interstitial", "series": ["Guests in TaC, between the sites", "Zn in conducting carbides, between the sites"], "method": "Plane-wave PAW DFT in our DFT code, in a neutral periodic cell of the ideal crystal, of fixed size, at 0 K, with no zero-point energy or spin–orbit coupling. The learned potential PET-OMat-S 1.0 proposed starting structures, and gives none of the values. r²SCAN relaxed them with quicker settings: a 2×2×2 k-mesh, a smearing of 0.2 eV, coarser grids, larger cores for a host's late metals, and plane waves that fade out around 390 eV. r²SCAN's energies are single points at those structures, on a 5×5×5 mesh (interpolated from a coarser one) with that cutoff at 390 eV and a search for lower electronic and magnetic states, and are extrapolated from a smearing of 0.1 eV to none. PBEsol, RPBE and optB86b-vdW gave single points on the coarse mesh, with spin only where r²SCAN has moments and with those structures stretched to each one's own lattice, and take r²SCAN's correction for the mesh. Tantalum has 13 valence electrons.", "search": "The potential found 6 forms and tried 43 paths between them. r²SCAN then made 9 relaxations, screened the saddles that could matter by single points, and made 1 climbing-image elastic band, from bent starts. No saddle's vibrations were calculated. The search lets the guest push out a host atom that stays near, but adds no other defect to the ideal crystal. This is diffusion through the perfect lattice, while in a real film grain boundaries are often much faster.", "definitions": "The migration barrier is the highest saddle of the lowest path found on which the guest can travel without end, over the defect's lowest form. The highest saddle over the guest's own element is the solution energy plus the barrier. The guest comes from hexagonal close-packed Zn. The host's formation energy takes its carbon from diamond. A relaxation volume is by how much the defect would swell a free crystal, and directions are on the conventional cell's three axes.", "known_errors": "Interstitials' barriers in compounds haven't been checked against measurements. In tests, a final mesh 1.6 times as dense moved 9 barriers by 0.01 eV on average (0.4% of their size, and 0.03 eV at most), and 21 vacancies' formation energies by 0.03 eV on average (1.4% of their size, and 0.13 eV at most). Cells of twice the size moved 14 barriers by 0.09 eV on average (3.0% of their size, and 0.39 eV at most), and 12 vacancies' formation energies by 0.07 eV on average (2.3% of their size, and 0.29 eV at most). VASP in our DFT code's place moved 7 barriers by 0.01 eV on average (0.3% of their size, and 0.02 eV at most), and 4 vacancies' formation energies by 0.01 eV on average (0.3% of their size, and 0.02 eV at most). The search can miss a lower path or form. Of 53 routes that a test searched again, twice as hard and with other potentials, 4 ended with a saddle or a resting form over 0.1 eV lower, and 2 with one that much higher, by up to 23% of the barrier. ", "host": {"name": "TaC", "structure": "rock salt", "space_group": "Fm-3m (225)", "r²SCAN lattice constants, Å": [4.462, 4.462, 4.462], "r²SCAN bulk modulus, GPa": 336, "supercell": "128 sites, at least 12.62 Å from their images", "formation energy, eV per atom": {"r²SCAN": -0.74, "PBEsol": -0.68, "RPBE": -0.65, "optB86b-vdW": -0.7}, "r²SCAN mean Bader charges, e": {"Ta": 2.01, "C": -2.01}, "r²SCAN chemical potentials, in eV from the pure elements'": {"Ta-rich (where C vacancies cost nothing)": {"Ta": -0.85, "C": -0.63}, "C-rich": {"Ta": -1.48, "C": 0.0}}}, "values": {"migration barrier, eV": {"r²SCAN": 2.23, "PBEsol": 2.31, "RPBE": 2.1, "optB86b-vdW": 2.19}, "solution energy, eV": {"r²SCAN": 8.1, "PBEsol": 8.14, "RPBE": 8.2, "optB86b-vdW": 8.14}, "highest saddle over the guest's own element, eV": {"r²SCAN": 10.32, "PBEsol": 10.45, "RPBE": 10.3, "optB86b-vdW": 10.33}, "directions": "That barrier is for travel in all three dimensions.", "agreement": "r²SCAN, PBEsol, RPBE and optB86b-vdW put the migration barrier from 2.10 to 2.31 eV, a spread of 9% of r²SCAN's value."}, "rates": {"about": "Each is log₁₀ of a rate in s⁻¹, as ν exp(−E/kT) with that functional's energy. ν is 5.7 THz, the frequency in a sine-shaped well of the limiting hop's r²SCAN height, length and mass. That leaves out the entropy and the number of equivalent hops, which can add two or more decades, and an error of 0.1 eV is 0.75 decades at 400 °C.", "one interstitial's passages over the highest saddle": {"100 °C": {"r²SCAN": -17.4, "PBEsol": -18.4, "RPBE": -15.5, "optB86b-vdW": -16.8}, "400 °C": {"r²SCAN": -3.9, "PBEsol": -4.5, "RPBE": -2.9, "optB86b-vdW": -3.7}, "800 °C": {"r²SCAN": 2.3, "PBEsol": 1.9, "RPBE": 2.9, "optB86b-vdW": 2.5}}}, "the lowest form, in r²SCAN": {"form": "The guest lies off the sites, 1.93 Å from the nearest.", "guest's nearest atoms' distances, Å": {"C": [1.97, 1.97, 1.97, 1.97], "Ta": [2.32, 2.32, 2.32, 2.32]}, "guest's Bader charge, e": 0.45, "guest's Bader volume, Å³": 7.9, "guest's moment, μB": 0.0, "relaxation volume, Å³": 17.9, "atoms around the guest (x y z from it, Å)": "C -1.14 -1.14 -1.14; C -1.14 1.14 1.14; C 1.14 1.14 -1.14; C 1.14 -1.14 1.14; Ta 1.34 1.34 1.34; Ta -1.34 1.34 -1.34; Ta 1.34 -1.34 -1.34; Ta -1.34 -1.34 1.34"}, "the highest saddle, in r²SCAN": {"on a hop in which": "the guest moves 2.23 Å", "guest's nearest atoms' distances, Å": {"C": [1.82, 1.82], "Ta": [2.2, 2.2]}, "guest's Bader charge, e": 0.41, "guest's Bader volume, Å³": 8.8, "guest's moment, μB": 0.0, "relaxation volume, Å³": 20.4, "atoms around the guest (x y z from it, Å)": "C 1.29 0.00 -1.29; C -1.29 0.00 1.29; Ta -1.56 0.00 -1.56; Ta 1.56 0.00 1.56; C 1.15 2.17 1.15; C -1.15 -2.17 -1.15; C 1.15 -2.18 1.15; C -1.15 2.18 -1.15; Ta 1.15 -2.26 -1.15; Ta -1.15 -2.26 1.15; Ta -1.15 2.26 1.15; Ta 1.15 2.26 -1.15"}, "path": {"about": "Energies here are r²SCAN's with the quicker settings, over form A, which is the lowest with the final ones. These hops can be repeated without end, and each round advances the guest by 2.23 Å along [0 0 1] on average.", "forms": {"A": {"energy, eV": 0.0, "form": "The guest lies off the sites, 1.93 Å from the nearest."}}, "hops": [{"from": "A", "to": "A", "in which": "the guest moves 2.23 Å", "top, eV": 2.22}]}, "run_times": ["r²SCAN relaxation of the perfect supercell, in our DFT code (128 atoms): 65 s on 16 vCPUs (AMD EPYC).", "r²SCAN single points at the full cutoff, on the fine mesh with a search for lower electronic states, and on the coarse mesh, in our DFT code, 3 runs (128 to 129 atoms): 639 to 1,718 s each on 16 vCPUs (AMD EPYC, Intel Xeon).", "single points in PBEsol, RPBE, optB86b-vdW, in our DFT code, 2 runs (128 to 129 atoms): 100 to 359 s each on 8 vCPUs (AMD EPYC).", "relaxations of a reference crystal or molecule in each functional, in our DFT code, 8 runs (1 to 8 atoms): 4 to 12 s each on 8 vCPUs (AMD EPYC).", "a search for forms and paths with the learned potential PET-OMat-S 1.0, which only proposes structures (129 atoms): 689 s on 8 vCPUs (AMD EPYC).", "a stretch of the search for the lowest path, which is many r²SCAN relaxations and elastic bands, in our DFT code (129 atoms): 743 s on 16 vCPUs (AMD EPYC)."]}